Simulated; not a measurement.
{"formula": "Mg8Ir4B", "space_group": "Fd-3m", "property": "plasma frequency and Fermi velocity", "method": {"name": "r²SCAN", "program": "The DFT code and BoltzTraP2 26.3.1", "known_error": "In our tests on 28 metals, its plasma frequencies missed the measured ones by 13% in the median and were mostly too high, most of all in the magnets Fe and FeSn, at 1.7 and 2.6 times the measured."}, "notes": ["BoltzTraP2 interpolated the bands from 2024 irreducible k-points. The sums over the Fermi surface are at 300 K, without spin–orbit coupling. The plasma frequency is Drude's, unscreened. All electrons are taken to have one mean free path λ, which isn't calculated. Correlations that make electrons heavier are left out."], "structure": {"origin_choice": 2, "cell": {"a": 12.157}, "sites": [["Mg", "16c", 0, 0, 0], ["Mg", "48f", 0.4195, 0.125, 0.125], ["Ir", "32e", 0.2224, 0.2224, 0.2224], ["B", "8a", 0.125, 0.125, 0.125]], "relaxed_in": "r²SCAN", "starting_structure": "a guess, made by putting other elements into another crystal's structure, and relaxing or resizing it with learned potentials"}, "values": {"plasma_frequency_eV": 3.03, "rms_fermi_velocity_1e5_m_per_s": 3.96, "resistivity_times_mean_free_path_1e-16_ohm_m2": 23.7}, "ground_state": {"method": "r²SCAN", "program": "dft", "energy_above_hull_meV_per_atom": 15, "magnetic_order": "none"}, "notes_on_the_results": {"notes": ["On their own k-mesh, these sums have 0.39 states per eV and atom at the Fermi level."]}, "run_times": {"this_property": ["r²SCAN single point with band energies, 15 runs (26 atoms, 5×5×5 k-mesh): from 8 s (bands at 16 k-points) to 3.0 min (bands at 675 k-points) on 16 vCPUs, summing to 20 min.", "BoltzTraP2, band interpolation and Boltzmann transport, 7 runs (26 atoms): from 3 s (8 bands, 16 irreducible k-points) to 75 s (9 bands, 2,024 irreducible k-points) on 4 vCPUs (AMD EPYC), summing to 1.8 min.", "Together these used 5.4 vCPU-hours."]}}